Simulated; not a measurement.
{"formula": "Zn4P6N12Te", "space_group": "I-43m", "property": "Raman spectrum", "method": {"name": "harmonic modes at Γ, from force constants, Born charges and Raman tensors by perturbation theory in r²SCAN, with Placzek's formula for a powder's areas at 532 nm and 300 K, off resonance", "program": "The DFT code, with our own scripts for the modes, their symmetries and their areas", "known_error": "In our tests on 40 insulators, half of 110 measured Raman lines were met within 1.4%, and nine in ten within 7%; the line of largest area was the one that is measured strongest in 8 of 10 crystals (whose spectra we took from memory), and no efficiency was set against a measured one."}, "notes": ["Strongest means of largest area. Widths aren't calculated, and a narrow line may stand taller.", "Only a few kinds of bond are examined in naming a mode's motion, so it may also stretch others.", "Polar modes are given at their transverse frequencies, with only the Raman area that is scattered within about 15 cm⁻¹ of those. Their longitudinal and oblique waves scatter at other frequencies, and are left out of the lines, the total and the shares.", "The values leave out spin–orbit coupling.", "The remaining notes are on the crystal's structure and ground state.", "The gap in r²SCAN is typically 20 to 30% too narrow, by our tests.", "With spin–orbit coupling a gap in r²SCAN is usually too narrow, so it needn't be nearer the real one than the gap without."], "structure": {"cell": {"a": 8.3}, "sites": [["Zn", "8c", 0.1804, 0.1804, 0.1804], ["P", "12d", 0.25, 0.5, 0], ["N", "24g", 0.1423, 0.1423, 0.4172], ["Te", "2a", 0, 0, 0]], "relaxed_in": "r²SCAN", "starting_structure": "a guess, made by putting other elements into another crystal's structure, and relaxing or resizing it with learned potentials"}, "values": {"lines_allowed_by_symmetry": 18, "strongest_line_cm-1": 717, "strongest_line_percent_of_area": 51, "strongest_line_efficiency_1e-9_per_cm_per_sr": 67, "total_efficiency_1e-9_per_cm_per_sr": 130, "lines": [{"frequency_cm-1": 100, "symmetry": "T2", "area_percent_of_strongest": "<1", "kinetic_energy_and_motion": "Zn 44%, Te 41%"}, {"frequency_cm-1": 181, "symmetry": "A1", "area_percent_of_strongest": 3, "kinetic_energy_and_motion": "Zn 98%"}, {"frequency_cm-1": 182, "symmetry": "E", "area_percent_of_strongest": 22, "kinetic_energy_and_motion": "Zn 98%"}, {"frequency_cm-1": 187, "symmetry": "T2", "area_percent_of_strongest": 1, "kinetic_energy_and_motion": "Zn 58%, Te 39%"}, {"frequency_cm-1": 202, "symmetry": "T2", "area_percent_of_strongest": 20, "kinetic_energy_and_motion": "Zn 45%, N 34%, P 20%"}, {"frequency_cm-1": 286, "symmetry": "T2", "area_percent_of_strongest": 2, "kinetic_energy_and_motion": "N 74%"}, {"frequency_cm-1": 397, "symmetry": "E", "area_percent_of_strongest": "<1", "kinetic_energy_and_motion": "N 79%, P 20%"}, {"frequency_cm-1": 404, "symmetry": "A1", "area_percent_of_strongest": 3, "kinetic_energy_and_motion": "N 99%"}, {"frequency_cm-1": 436, "symmetry": "T2", "area_percent_of_strongest": 14, "kinetic_energy_and_motion": "N 86%"}, {"frequency_cm-1": 555, "symmetry": "T2", "area_percent_of_strongest": 6, "kinetic_energy_and_motion": "P 50%, N 49%"}, {"frequency_cm-1": 589, "symmetry": "T2", "area_percent_of_strongest": 2, "kinetic_energy_and_motion": "P 51%, N 47%"}, {"frequency_cm-1": 661, "symmetry": "E", "area_percent_of_strongest": "<1", "kinetic_energy_and_motion": "P 56%, N 43%"}, {"frequency_cm-1": 717, "symmetry": "A1", "area_percent_of_strongest": 100, "kinetic_energy_and_motion": "N 99%"}, {"frequency_cm-1": 750, "symmetry": "E", "area_percent_of_strongest": "<1", "kinetic_energy_and_motion": "N 87%"}, {"frequency_cm-1": 838, "symmetry": "T2", "area_percent_of_strongest": 7, "kinetic_energy_and_motion": "P 57%, N 43%; stretches P–N"}, {"frequency_cm-1": 884, "symmetry": "T2", "area_percent_of_strongest": 13, "kinetic_energy_and_motion": "N 52%, P 48%; stretches P–N"}, {"frequency_cm-1": 1026, "symmetry": "T2", "area_percent_of_strongest": 3, "kinetic_energy_and_motion": "N 83%, P 17%; stretches P–N"}, {"frequency_cm-1": 1123, "symmetry": "E", "area_percent_of_strongest": "<1", "kinetic_energy_and_motion": "N 89%; stretches P–N"}], "optical_modes_by_where_symmetry_allows_them": {"Raman": "3A1 + 5E", "Raman and infrared": "10T2", "neither Raman nor infrared": "2A2 + 7T1"}, "mean_electronic_permittivity": 4.44}, "ground_state": {"method": "r²SCAN", "program": "dft", "energy_above_hull_meV_per_atom": 0, "magnetic_order": "none"}, "notes_on_the_results": {"notes": ["In the vibration at 717 cm⁻¹, with the largest move of an atom taken as 0.1 Å, the first-order changes of length include +0.04 Å for P–N (1.63 Å long) and −0.10 Å for Zn–N (2.02 Å long).", "A separate calculation of its harmonic spectrum, by frozen waves, found no imaginary mode at its own wavevectors."]}, "run_times": {"this_property": ["r²SCAN DFPT Γ-point phonons, permittivity and Born charges with their ground state (23 atoms, 32 k-points, further k-points of its own for the field's response): 34 s on 16 vCPUs (AMD EPYC).", "r²SCAN DFPT Raman tensors and χ⁽²⁾ with their ground state (23 atoms, 3×3×3 k-mesh, further k-points of its own for the field's response): 57 s on 16 vCPUs (Intel Xeon).", "Together these used 24 vCPU-minutes."]}}